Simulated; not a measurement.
{"formula": "Fr2OsO3", "space_group": "P6_3/mmc", "property": "magnetic ground state among collinear orders", "method": {"name": "r²SCAN+rVV10", "program": "dft", "known_error": "On insulators without a U in our tests, it told rightly whether a magnet has a net moment or is an antiferromagnet in 124 of 135, missed measured ordered moments by 0.4 μB on average, and gave an order to 9 of 22 that really have none."}, "notes": ["The moments are spins alone, and a site's is that within a sphere whose radius is about 0.4 of its atom's shortest bond. That holds only a third to three quarters of a 4d or 5d ion's spin.", "The values with spin–orbit coupling rest on a further run, with no atom moved and the spins started along c. All the others leave it out.", "Nearly all the compounds of Fr from which the hull is built are copies of like elements' compounds, so a missing competing phase is likelier than usual.", "Without a U, the gap in r²SCAN+rVV10 of a compound with moments on an open d shell can be several times too narrow.", "With spin–orbit coupling a gap in r²SCAN+rVV10 is usually too narrow, so it needn't be nearer the real one than the gap without.", "The magnetic orders were compared without spin–orbit coupling, which is strong on Os, and can change which is lowest."], "caution": "Some of these results are doubtful; see the notes after them.", "values": {"magnetic_order": "antiferromagnetic", "kind_of_order_is_decided_in_this_method": true, "net_moment_μB_per_formula_unit": 0.0, "site_moments_μB": {"Os": [0.69, -0.69], "O": [0.19, -0.19]}, "with_spin_orbit": {"sizes_of_spin_moments_μB": {"Os": 0.67, "O": 0.19}}, "without_it_on_the_same_k_points": {"sizes_of_spin_moments_μB": {"Os": 0.69, "O": 0.19}}, "list_of_orders": [{"order": "the ground state's order (spins opposed in all of the Os–Os pairs at 5.76 Å and none at 6.88 Å)", "energy_meV_per_magnetic_atom": -2.3}, {"order": "spins opposed in 1/3 of the Os–Os pairs at 5.76 Å and 2/3 at 6.88 Å", "energy_meV_per_magnetic_atom": -2.1}, {"order": "spins opposed in half of the Os–Os pairs at 5.76 Å and none at 6.88 Å", "energy_meV_per_magnetic_atom": -1.3}, {"order": "spins opposed in half of the Os–Os pairs at 5.76 Å and 2/3 at 6.88 Å", "energy_meV_per_magnetic_atom": -1.3}, {"order": "parallel spins", "energy_meV_per_magnetic_atom": 0}]}, "structure": {"cell": {"a": 6.882, "c": 8.35}, "sites": [["Fr", "2a", 0, 0, 0], ["Fr", "2c", "1/3", "2/3", 0.25], ["Os", "2d", "1/3", "2/3", 0.75], ["O", "6h", 0.8158, 0.6316, 0.25]], "relaxed_in": "r²SCAN+rVV10", "starting_structure": "a guess, made by putting other elements into another crystal's structure, with its cell estimated from like compounds, by learned potentials and a fit to DFT's volumes"}, "ground_state": {"method": "r²SCAN+rVV10", "program": "dft", "energy_above_hull_meV_per_atom": 50}, "notes_on_the_results": {"notes": ["By their coarse meshes of k-points, the list's energies can be several meV off.", "Spins are opposed in all of the Os–Os pairs at 5.76 Å and in none at 6.88 Å. The spins form alternating (001) layers, 4.2 Å apart.", "This is the lowest state found from seven collinear starts. The list's distances and energies, per Os, are from rougher runs with fewer k-points, on the structure relaxed from parallel spins. With the full k-points, and relaxed only where that promised a gain, this state lies 2.3 meV per Os below parallel spins. Relaxing this order promised next to no gain, so its structure is the one to which the parallel start relaxed. The list leaves out further states, from 0.0 up."]}}